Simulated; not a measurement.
{"material": "Fm-3m K₂O(110) on P6₃/mmc InGaO₃(10-12)", "family": "junctions of semiconductors and insulators", "design": {"substrate": "InGaO3", "film": "K2O", "fit": 1}, "method": "One abrupt interface between two stoichiometric slabs in vacuum, at 0 K, with the film strained to the substrate. Indices are on the axes of each space group's standard setting. Each crystal was relaxed beforehand in r²SCAN+rVV10 in VASP. The learned potential PET-MAD ranked its faces and endings, and with D3 chose the arrangement, and but for magnetic metals and some other magnets set the film's thinning and inner displacements and each slab's far face, which DFT holds as they are. r²SCAN+rVV10 in our DFT code (PAW, 480 eV, dipole correction) relaxed up to 6 Å on each side of the interface, and the same atoms of each slab alone, for up to three pairs of endings. The values are those of the pair with the highest work of separation less the cost of its two cuts, which is the potential's less what the bare slabs gain in DFT. Band edges are those of the unstrained bulk crystals in HSE06, plus any spin–orbit shift from r²SCAN in VASP, lined up by the atoms' potentials in each slab's middle, and followed to the interface along any field there.", "check_against_measurements": {"summary": "The valence offsets were compared with published measurements on 103 pairs, whatever face was measured, and the conduction offsets on 40, many of them derived from measured gaps. They were 0.91 and 0.93 eV off (root mean square). Half of the valence offsets were within 0.38 eV, but 19 missed by over 1 eV, and the worst by 3.9 eV. Sorted afterwards, those with a face that is said to be made neutral by a partly filled plane, or with a warning of a field, did no better than predicting no change, and those with a gap of over 6 eV were about 1.2 eV off. The work and the dipole are unchecked. About a fifth of the library was added after this comparison: most of its magnets, ordered alloys and semimetals, every crystal of over 24 atoms, and those with Pr, Nd or a noble gas.", "properties": {"valence offset": {"bar": "missed, with a mean error in a change of 0.92 eV, against a bar of 0.35 and 1.76 for predicting no change", "least_change_taken_as_resolved": "0.95 eV"}, "conduction offset": {"bar": "missed, with a mean error in a change of 0.70 eV, against a bar of 0.35 and 1.42 for predicting no change", "least_change_taken_as_resolved": "0.95 eV"}}}, "known_limit": "Our DFT code often warns that a k-mesh, which is shifted off Γ, lacks the crystal's symmetry. For 107 bulk crystals with that warning, the HSE06 gaps were within 0.1 eV of VASP's. Its effect on the slabs is untested.", "warnings": ["Nothing tests how far the two crystals would react in time, or whether this interface could be grown. Other faces, endings or oxygen contents can give very different values."], "caution": "Some of these results are doubtful; see the notes after them.", "substrate": {"formula": "InGaO3", "space_group": "P6_3/mmc", "lattice_lengths_A": [3.322, 3.322, 12.027], "face": "(10-12)", "cells_in_the_ending": 1, "outer_planes_before_relaxing": "O₂, GaO at 0.9 Å, In₂ at 1.3 Å, GaO at 1.7 Å (the cut goes through a plane of O₄, and leaves it partly filled, with O₂)", "on_the_relaxed_bare_face": "each element's outermost atom lies at a depth of 0.0 Å for O, 0.9 Å for Ga and 1.0 Å for In", "hse06_gap_eV": 3.3, "r2scan_rvv10_gap_without_spin_orbit_coupling_eV": 2.19, "spin_orbit_coupling_included": true, "bare_ionisation_energy_eV": 9.21, "bare_electron_affinity_eV": 5.92}, "film": {"formula": "K2O", "space_group": "Fm-3m", "lattice_lengths_A": [6.331, 6.331, 6.331], "face": "(110)", "cells_in_the_ending": 1, "outer_planes_before_relaxing": "K₂O, K₂O at 2.2 Å", "on_the_relaxed_bare_face": "each element's outermost atom lies at a depth of 0.0 Å for K and 0.3 Å for O", "note": "The lattice lengths are the unstrained crystal's, and the bare levels the strained film's.", "hse06_gap_eV": 3.22, "r2scan_rvv10_gap_without_spin_orbit_coupling_eV": 2.21, "spin_orbit_coupling_included": false, "bare_ionisation_energy_eV": 3.31, "bare_electron_affinity_eV": 0.09}, "fit": "3 cells of K₂O(110) on 2 of InGaO₃(10-12), with [001] along [1-210], in 88.6 Å² and 221 atoms; the film is strained by +4.9% and −0.7% in the plane and −0.3% along its normal", "values": {"valence_offset_eV": 2.72, "conduction_offset_eV": 2.64, "work_of_separation_J_per_m2": 1.07, "shortest_distance_across_A": 2.03, "interface_dipole_eV": -3.19, "alignment": "staggered (type II), with the lower conduction edge in InGaO₃ and the higher valence edge in K₂O"}, "standard_errors": {"valence_offset_eV": 0.2, "conduction_offset_eV": 0.2, "interface_dipole_eV": 0.2}, "definitions": {"valence_offset_eV": "The film's valence edge less the substrate's.", "conduction_offset_eV": "The film's conduction edge less the substrate's.", "work_of_separation_J_per_m2": "The energy to part the interface into two relaxed slabs, with the film still strained.", "shortest_distance_across_A": "The shortest distance between an atom of the substrate and one of the film.", "interface_dipole_eV": "How far joining raises the film's levels against the substrate's, from where a common vacuum level puts them.", "standard_errors": "Rough allowances for tied endings, a field in a slab, charge in r²SCAN's bands or a semimetal's gap on the k-mesh. They aren't statistical, and leave out the method's own error."}, "search": ["the learned potential PET-MAD, with D3's dispersion, relaxed 32 placings, and has a work of separation of 1.24 J/m² for this one", "InGaO₃ ends, before relaxing and in one cell of its face, in O₂, GaO at 0.9 Å, In₂ at 1.3 Å, GaO at 1.7 Å (the cut goes through a plane of O₄, and leaves it partly filled, with O₂)", "K₂O ends, before relaxing and in one cell of its face, in K₂O, K₂O at 2.2 Å"], "other_endings": [], "bonding": "shortest distance across 2.03 Å (O–In, the film's atom first); contacts within 1.17 times their covalent radii and 0.7 Å of both atoms' shortest: O–In 1.1 per nm² at 2.03 Å, K–O 11.3 per nm² at 2.66–2.85 Å, K–Ga 2.3 per nm² at 3.10 Å", "structure": {"cell_A": [[6.643, 0.0, 0.0], [0.0, 13.332, 0.0], [0.0, 0.0, 51.84]], "symbols": "O O Ga O In In O Ga O O O O Ga O In In O Ga O O O O Ga O In In O Ga O O O O Ga O In In O Ga O O O O Ga O In In O Ga O O O O Ga O In In O Ga O O O O Ga O In In O Ga O O O O Ga O In In O Ga O O O O Ga O In In O Ga O O O O Ga O In In O Ga O O O O Ga O In In O Ga O O O O Ga O In In O Ga O O O O Ga O In In O Ga O O O O Ga O In In O Ga O O K K O K K O K K O K K O K K O K K O K K O K K O K K O K K O K K O K K O K K O K K O K K O K K O K K O K K O K K O K K O K K O K K O K K O K K O K K O K K O K K O", "substrate_atoms": 140, "positions_from_the_learned_potential_A": [[1.64, 6.36, 6.82], [1.66, 2.35, 7.1], [0.0, 2.12, 7.76], [6.64, 10.96, 7.59], [6.63, 5.93, 7.86], [1.66, 12.19, 8.24], [6.64, 0.28, 8.42], [0.0, 9.48, 8.71], [6.64, 7.76, 9.28], [0.0, 3.12, 9.4], [1.66, 10.02, 9.47], [1.67, 5.36, 9.38], [1.66, 3.62, 10.2], [1.66, 12.45, 10.39], [1.66, 7.05, 10.66], [0.0, 0.51, 10.69], [1.66, 1.82, 11.09], [1.66, 10.68, 11.25], [1.66, 8.87, 11.94], [1.66, 4.42, 11.98], [0.0, 11.05, 12.04], [3.32, 6.61, 11.98], [3.32, 4.83, 12.85], [0.0, 0.34, 12.87], [0.0, 8.37, 13.28], [1.66, 1.7, 13.28], [3.32, 3.06, 13.69], [0.0, 11.91, 13.71], [0.0, 10.14, 14.56], [0.0, 5.65, 14.58], [1.66, 12.32, 14.58], [1.66, 7.83, 14.6], [1.66, 6.07, 15.44], [1.66, 1.58, 15.47], [1.66, 9.61, 15.88], [0.0, 2.94, 15.88], [1.66, 4.3, 16.29], [1.66, 13.15, 16.31], [1.66, 11.38, 17.15], [1.66, 6.9, 17.17], [0.0, 0.23, 17.17], [3.32, 9.07, 17.2], [3.32, 7.31, 18.04], [0.0, 2.82, 18.06], [0.0, 10.85, 18.47], [1.66, 4.18, 18.47], [3.32, 5.55, 18.88], [0.0, 1.06, 18.9], [6.64, 12.61, 19.8], [0.01, 8.16, 19.72], [1.66, 1.49, 19.78], [1.66, 10.36, 19.83], [1.66, 8.56, 20.5], [1.66, 4.11, 20.76], [1.66, 12.14, 21.08], [6.61, 5.52, 21.06], [1.66, 6.81, 21.4], [1.66, 2.31, 21.51], [1.66, 0.53, 22.31], [1.66, 9.22, 22.29], [0.0, 2.65, 22.45], [3.29, 11.51, 22.56], [3.35, 9.73, 23.04], [0.02, 5.65, 23.41], [0.01, 0.1, 23.73], [1.66, 7.11, 23.51], [3.28, 8.35, 24.28], [0.01, 3.84, 23.9], [1.66, 3.59, 24.77], [1.67, 13.27, 25.01], [4.96, 6.36, 6.82], [4.99, 2.35, 7.1], [3.32, 2.12, 7.76], [3.32, 10.96, 7.59], [3.31, 5.93, 7.86], [4.98, 12.19, 8.24], [3.32, 0.28, 8.42], [3.32, 9.48, 8.71], [3.32, 7.76, 9.28], [3.32, 3.12, 9.4], [4.98, 10.02, 9.47], [4.99, 5.36, 9.38], [4.98, 3.62, 10.2], [4.98, 12.45, 10.39], [4.98, 7.05, 10.66], [3.32, 0.51, 10.69], [4.98, 1.82, 11.09], [4.98, 10.68, 11.25], [4.98, 8.87, 11.94], [4.98, 4.42, 11.98], [3.32, 11.05, 12.04], [6.64, 6.61, 11.98], [6.64, 4.83, 12.85], [3.32, 0.34, 12.87], [3.32, 8.37, 13.28], [4.98, 1.7, 13.28], [6.64, 3.06, 13.69], [3.32, 11.91, 13.71], [3.32, 10.14, 14.56], [3.32, 5.65, 14.58], [4.98, 12.32, 14.58], [4.98, 7.83, 14.6], [4.98, 6.07, 15.44], [4.98, 1.58, 15.47], [4.98, 9.61, 15.88], [3.32, 2.94, 15.88], [4.98, 4.3, 16.29], [4.98, 13.15, 16.31], [4.98, 11.38, 17.15], [4.98, 6.9, 17.17], [3.32, 0.23, 17.17], [6.64, 9.07, 17.2], [6.64, 7.31, 18.04], [3.32, 2.82, 18.06], [3.32, 10.85, 18.47], [4.98, 4.18, 18.47], [6.64, 5.55, 18.88], [3.32, 1.06, 18.9], [3.32, 12.62, 19.8], [3.31, 8.16, 19.73], [4.98, 1.49, 19.76], [4.98, 10.33, 19.81], [4.98, 8.51, 20.55], [4.98, 4.07, 20.74], [4.98, 12.09, 21.09], [3.35, 5.52, 21.06], [4.98, 6.81, 21.4], [4.98, 2.28, 21.51], [4.98, 0.51, 22.28], [4.98, 9.34, 22.25], [3.31, 2.65, 22.46], [0.03, 11.51, 22.57], [6.62, 9.73, 23.04], [3.3, 5.66, 23.41], [3.32, 0.1, 23.73], [4.98, 6.78, 24.42], [0.04, 8.35, 24.28], [3.3, 3.84, 23.9], [4.98, 3.67, 24.68], [4.98, 13.2, 24.92], [6.52, 8.52, 45.02], [3.47, 8.52, 45.02], [4.99, 6.29, 44.71], [3.31, 6.3, 42.71], [0.03, 6.3, 42.71], [1.67, 8.52, 42.84], [0.01, 8.52, 40.5], [3.33, 8.52, 40.5], [4.99, 6.3, 40.5], [3.33, 6.3, 38.27], [0.01, 6.3, 38.27], [1.67, 8.52, 38.27], [0.01, 8.52, 36.04], [3.33, 8.52, 36.04], [4.99, 6.3, 36.04], [3.33, 6.3, 33.81], [0.01, 6.3, 33.81], [1.67, 8.52, 33.81], [0.0, 8.47, 31.49], [3.34, 8.45, 31.48], [5.0, 6.32, 31.5], [3.3, 6.32, 28.97], [0.07, 6.33, 29.04], [1.68, 8.44, 29.2], [6.6, 8.85, 26.9], [3.38, 8.88, 26.89], [4.99, 6.58, 26.46], [6.52, 12.96, 45.02], [3.47, 12.97, 45.02], [4.99, 10.74, 44.71], [3.31, 10.75, 42.71], [0.03, 10.74, 42.71], [1.67, 12.97, 42.84], [0.01, 12.97, 40.5], [3.33, 12.97, 40.5], [4.99, 10.75, 40.5], [3.33, 10.75, 38.27], [0.01, 10.75, 38.27], [1.67, 12.97, 38.27], [0.01, 12.97, 36.04], [3.33, 12.97, 36.04], [4.99, 10.75, 36.04], [3.33, 10.75, 33.81], [0.01, 10.75, 33.81], [1.67, 12.97, 33.81], [6.61, 12.95, 31.66], [3.36, 12.94, 31.68], [5.0, 10.68, 31.73], [3.3, 10.78, 29.49], [0.08, 10.79, 29.46], [1.68, 12.94, 29.63], [6.5, 13.02, 27.05], [3.47, 13.0, 27.06], [5.0, 10.7, 27.63], [6.52, 4.08, 45.02], [3.47, 4.08, 45.02], [4.99, 1.85, 44.71], [3.31, 1.86, 42.71], [0.03, 1.86, 42.71], [1.67, 4.08, 42.84], [0.01, 4.08, 40.5], [3.33, 4.08, 40.5], [4.99, 1.86, 40.5], [3.33, 1.86, 38.27], [0.01, 1.86, 38.27], [1.67, 4.08, 38.27], [0.01, 4.08, 36.04], [3.33, 4.08, 36.04], [4.99, 1.86, 36.04], [3.33, 1.86, 33.81], [0.01, 1.86, 33.81], [1.67, 4.08, 33.81], [6.64, 4.17, 31.5], [3.34, 4.18, 31.49], [5.0, 1.9, 31.78], [3.29, 1.8, 29.6], [0.11, 1.82, 29.59], [1.67, 4.2, 29.25], [6.56, 3.72, 26.99], [3.35, 3.61, 26.98], [5.01, 1.89, 27.83]], "relaxed_positions_A": [[1.64, 6.36, 6.82], [1.66, 2.35, 7.1], [0.0, 2.12, 7.76], [6.64, 10.96, 7.59], [6.63, 5.93, 7.86], [1.66, 12.19, 8.24], [6.64, 0.28, 8.42], [0.0, 9.48, 8.71], [6.64, 7.76, 9.28], [0.0, 3.12, 9.4], [1.66, 10.02, 9.47], [1.67, 5.36, 9.38], [1.66, 3.62, 10.2], [1.66, 12.45, 10.39], [1.66, 7.05, 10.66], [0.0, 0.51, 10.69], [1.66, 1.82, 11.09], [1.66, 10.68, 11.25], [1.66, 8.87, 11.94], [1.66, 4.42, 11.98], [0.0, 11.05, 12.04], [3.32, 6.61, 11.98], [3.32, 4.83, 12.85], [0.0, 0.34, 12.87], [0.0, 8.37, 13.28], [1.66, 1.7, 13.28], [3.32, 3.06, 13.69], [0.0, 11.91, 13.71], [0.0, 10.14, 14.56], [0.0, 5.65, 14.58], [1.66, 12.32, 14.58], [1.66, 7.83, 14.6], [1.66, 6.07, 15.44], [1.66, 1.58, 15.47], [1.66, 9.61, 15.88], [0.0, 2.94, 15.88], [1.66, 4.3, 16.29], [1.66, 13.15, 16.31], [1.66, 11.38, 17.15], [1.66, 6.9, 17.17], [0.0, 0.23, 17.17], [3.32, 9.07, 17.2], [3.32, 7.31, 18.04], [0.0, 2.82, 18.06], [0.0, 10.85, 18.47], [1.66, 4.18, 18.47], [3.32, 5.55, 18.88], [0.0, 1.06, 18.9], [6.64, 12.62, 19.79], [0.01, 8.17, 19.71], [1.66, 1.49, 19.76], [1.66, 10.35, 19.82], [1.66, 8.55, 20.51], [1.66, 4.1, 20.74], [1.66, 12.12, 21.09], [6.61, 5.49, 21.08], [1.66, 6.8, 21.39], [1.66, 2.3, 21.51], [1.66, 0.53, 22.3], [1.66, 9.23, 22.29], [0.0, 2.66, 22.44], [3.3, 11.5, 22.55], [3.35, 9.72, 23.05], [0.01, 5.63, 23.39], [0.01, 0.09, 23.74], [1.66, 7.09, 23.52], [3.29, 8.33, 24.26], [0.01, 3.82, 23.92], [1.66, 3.58, 24.76], [1.66, 13.25, 24.99], [4.96, 6.36, 6.82], [4.99, 2.35, 7.1], [3.32, 2.12, 7.76], [3.32, 10.96, 7.59], [3.31, 5.93, 7.86], [4.98, 12.19, 8.24], [3.32, 0.28, 8.42], [3.32, 9.48, 8.71], [3.32, 7.76, 9.28], [3.32, 3.12, 9.4], [4.98, 10.02, 9.47], [4.99, 5.36, 9.38], [4.98, 3.62, 10.2], [4.98, 12.45, 10.39], [4.98, 7.05, 10.66], [3.32, 0.51, 10.69], [4.98, 1.82, 11.09], [4.98, 10.68, 11.25], [4.98, 8.87, 11.94], [4.98, 4.42, 11.98], [3.32, 11.05, 12.04], [6.64, 6.61, 11.98], [6.64, 4.83, 12.85], [3.32, 0.34, 12.87], [3.32, 8.37, 13.28], [4.98, 1.7, 13.28], [6.64, 3.06, 13.69], [3.32, 11.91, 13.71], [3.32, 10.14, 14.56], [3.32, 5.65, 14.58], [4.98, 12.32, 14.58], [4.98, 7.83, 14.6], [4.98, 6.07, 15.44], [4.98, 1.58, 15.47], [4.98, 9.61, 15.88], [3.32, 2.94, 15.88], [4.98, 4.3, 16.29], [4.98, 13.15, 16.31], [4.98, 11.38, 17.15], [4.98, 6.9, 17.17], [3.32, 0.23, 17.17], [6.64, 9.07, 17.2], [6.64, 7.31, 18.04], [3.32, 2.82, 18.06], [3.32, 10.85, 18.47], [4.98, 4.18, 18.47], [6.64, 5.55, 18.88], [3.32, 1.06, 18.9], [3.33, 12.62, 19.79], [3.31, 8.17, 19.71], [4.98, 1.5, 19.74], [4.98, 10.32, 19.79], [4.98, 8.5, 20.55], [4.98, 4.06, 20.72], [4.98, 12.07, 21.1], [3.35, 5.5, 21.08], [4.98, 6.8, 21.36], [4.98, 2.28, 21.51], [4.98, 0.51, 22.26], [4.98, 9.35, 22.23], [3.32, 2.66, 22.44], [0.03, 11.51, 22.55], [6.62, 9.72, 23.05], [3.31, 5.63, 23.39], [3.32, 0.09, 23.74], [4.98, 6.78, 24.43], [0.03, 8.33, 24.26], [3.3, 3.83, 23.91], [4.98, 3.64, 24.68], [4.98, 13.22, 24.91], [6.53, 8.51, 45.01], [3.48, 8.52, 45.01], [5.0, 6.29, 44.7], [3.32, 6.3, 42.7], [0.04, 6.29, 42.7], [1.68, 8.52, 42.83], [0.02, 8.52, 40.49], [3.34, 8.52, 40.49], [5.0, 6.3, 40.49], [3.34, 6.3, 38.25], [0.02, 6.3, 38.25], [1.68, 8.52, 38.25], [0.02, 8.52, 36.02], [3.34, 8.52, 36.02], [5.0, 6.3, 36.02], [3.34, 6.3, 33.79], [0.02, 6.3, 33.79], [1.68, 8.52, 33.79], [0.01, 8.47, 31.5], [3.34, 8.46, 31.49], [5.01, 6.31, 31.42], [3.31, 6.32, 29.0], [0.06, 6.34, 29.06], [1.68, 8.46, 29.16], [6.61, 8.85, 26.89], [3.37, 8.87, 26.89], [4.99, 6.57, 26.45], [6.53, 12.96, 45.01], [3.48, 12.96, 45.01], [5.0, 10.73, 44.7], [3.32, 10.74, 42.7], [0.04, 10.74, 42.7], [1.68, 12.96, 42.83], [0.02, 12.96, 40.49], [3.34, 12.96, 40.49], [5.0, 10.74, 40.49], [3.34, 10.74, 38.25], [0.02, 10.74, 38.25], [1.68, 12.96, 38.25], [0.02, 12.96, 36.02], [3.34, 12.96, 36.02], [5.0, 10.74, 36.02], [3.34, 10.74, 33.79], [0.02, 10.74, 33.79], [1.68, 12.96, 33.79], [6.63, 12.94, 31.65], [3.37, 12.93, 31.66], [5.0, 10.69, 31.68], [3.31, 10.77, 29.47], [0.07, 10.77, 29.45], [1.69, 12.94, 29.55], [6.51, 13.01, 27.08], [3.47, 12.99, 27.08], [5.0, 10.72, 27.58], [6.53, 4.07, 45.01], [3.48, 4.07, 45.01], [5.0, 1.85, 44.7], [3.32, 1.85, 42.7], [0.04, 1.85, 42.7], [1.68, 4.07, 42.83], [0.02, 4.07, 40.49], [3.34, 4.07, 40.49], [5.0, 1.85, 40.49], [3.34, 1.85, 38.25], [0.02, 1.85, 38.25], [1.68, 4.07, 38.25], [0.02, 4.07, 36.02], [3.34, 4.07, 36.02], [5.0, 1.85, 36.02], [3.34, 1.85, 33.79], [0.02, 1.85, 33.79], [1.68, 4.07, 33.79], [6.64, 4.15, 31.51], [3.34, 4.17, 31.5], [5.0, 1.89, 31.72], [3.28, 1.8, 29.6], [0.11, 1.81, 29.57], [1.67, 4.17, 29.21], [6.56, 3.72, 27.01], [3.33, 3.62, 27.01], [5.0, 1.86, 27.82]], "largest_force_eV_per_A": 0.013}, "notes_on_the_results": {"warnings": ["The slab of InGaO₃ carries a field, by which its levels are put 0.16 eV lower at the interface than in its middle. The values are less sure for that.", "Alone, the slab of InGaO₃ has states deep in its gap, as a face that isn't fully reconstructed does. Its bare levels, the dipole and the work may therefore be far from a real surface's, and so may the line-up where the crystals hardly bond.", "The slab of K₂O carries a field, by which its levels are put 0.19 eV higher at the interface than in its middle. The values are less sure for that.", "In r²SCAN's narrower gaps the two crystals' bands overlap, so charge that passes between them may make the offsets too small."]}, "run_times": ["structure search with the learned potential PET-MAD and D3 (221 atoms): 805 s on 16 vCPUs (AMD EPYC).", "r²SCAN+rVV10 potentials and edges of a bulk crystal in our DFT code, 2 runs (3 to 10 atoms): 6 to 8 s each on 16 vCPUs (AMD EPYC).", "HSE06 band edges of a bulk crystal in our DFT code, 2 runs (3 to 10 atoms): 5 to 8 s each on 16 vCPUs (AMD EPYC).", "r²SCAN+rVV10 relaxation of a slab in our DFT code, 3 runs (81 to 221 atoms): 274 to 1,239 s each on 16 vCPUs (Intel Xeon).", "r²SCAN+rVV10 single point of a slab in our DFT code, 3 runs (81 to 221 atoms): 61 to 514 s each on 16 vCPUs (Intel Xeon)."]}